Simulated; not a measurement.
{"series": "Ordered monolayers: R = 1H,1H,2H,2H-perfluorohexyl; bare wurtzite ZnO(10-10); 1.99 molecules per nm²", "what_changes": "the head", "about": "These values are gathered from the members' own records, and the series may have further members that aren't given here. A pair of members is compared in the methods that have both. The methods disagree on it if two put it in opposite orders, each by more than any stated margin, and it's otherwise too close to tell if one is within that margin. Signs are counted likewise. A percentage is null where the mean size is within the margin. Agreement between methods doesn't show that they're right.", "quantities": [{"quantity": "the energy of the equation, per molecule, in eV", "methods_and_checks": ["Plane-wave PAW DFT in VASP 6.6.1, at 0 K with no vibrations. rev-vdW-DF2 relaxed the structures, and r²SCAN+rVV10, optB88-vdW and BEEF-vdW are single points on those. These calculations missed our marks against measured monolayers, as their changes of work function are off by 69 to 87%, mostly too negative, and their energies are unchecked. A second, harder search of 55 random layers found a packing over 0.1 eV lower for 3 of them, by up to 0.3 eV (16%). It moved their changes of work function, which depend strongly on the packing, by about 0.14 eV (12%) on average, and by up to 1.6 eV."], "members": [{"member": "R–COOH → RCOO* + H*", "rev-vdW-DF2": -2.9, "r²SCAN+rVV10": -3.27, "optB88-vdW": -3.36, "BEEF-vdW": -2.74}, {"member": "R–PO(OH)₂ → RPO₃H* + H*", "rev-vdW-DF2": -3.67, "r²SCAN+rVV10": -4.14, "optB88-vdW": -4.13, "BEEF-vdW": -3.29}, {"member": "R–SH → RS* + H*", "rev-vdW-DF2": -2.47, "r²SCAN+rVV10": -2.75, "optB88-vdW": -2.84, "BEEF-vdW": -2.27}], "agreement": {"margin": 0.1, "all methods": {"on_each_member's_sign": {"agree": 3, "disagree": 0}, "on_each_pair's_order": {"agree": 3, "disagree": 0}}, "r²SCAN+rVV10 against rev-vdW-DF2": {"on_each_member's_sign": {"agree": 3, "disagree": 0}, "on_each_pair's_order": {"agree": 3, "disagree": 0}, "mean_difference": -0.373, "mean_absolute_difference_as_percent_of_the_mean_size": 12.4, "mean_absolute_difference_in_changes_between_members_as_percent_of_their_mean_size": 15.8}, "optB88-vdW against rev-vdW-DF2": {"on_each_member's_sign": {"agree": 3, "disagree": 0}, "on_each_pair's_order": {"agree": 3, "disagree": 0}, "mean_difference": -0.43, "mean_absolute_difference_as_percent_of_the_mean_size": 14.3, "mean_absolute_difference_in_changes_between_members_as_percent_of_their_mean_size": 7.5}, "BEEF-vdW against rev-vdW-DF2": {"on_each_member's_sign": {"agree": 3, "disagree": 0}, "on_each_pair's_order": {"agree": 3, "disagree": 0}, "mean_difference": 0.247, "mean_absolute_difference_as_percent_of_the_mean_size": 8.2, "mean_absolute_difference_in_changes_between_members_as_percent_of_their_mean_size": 18.3}}}, {"quantity": "the change of work function, in eV", "methods_and_checks": ["Plane-wave PAW DFT in VASP 6.6.1, at 0 K with no vibrations. rev-vdW-DF2 relaxed the structures, and r²SCAN+rVV10, optB88-vdW and BEEF-vdW are single points on those. These calculations missed our marks against measured monolayers, as their changes of work function are off by 69 to 87%, mostly too negative, and their energies are unchecked. A second, harder search of 55 random layers found a packing over 0.1 eV lower for 3 of them, by up to 0.3 eV (16%). It moved their changes of work function, which depend strongly on the packing, by about 0.14 eV (12%) on average, and by up to 1.6 eV."], "members": [{"member": "R–COOH → RCOO* + H*", "rev-vdW-DF2": 0.12, "r²SCAN+rVV10": 0.16, "optB88-vdW": 0.12, "BEEF-vdW": 0.18}, {"member": "R–PO(OH)₂ → RPO₃H* + H*", "rev-vdW-DF2": -0.18, "r²SCAN+rVV10": -0.12, "optB88-vdW": -0.18, "BEEF-vdW": -0.11}, {"member": "R–SH → RS* + H*", "rev-vdW-DF2": -0.12, "r²SCAN+rVV10": -0.07, "optB88-vdW": -0.11, "BEEF-vdW": -0.05}], "agreement": {"margin": 0.3, "all methods": {"on_each_member's_sign": {"agree": 0, "disagree": 0, "too_close_to_tell": 3}, "on_each_pair's_order": {"agree": 0, "disagree": 0, "too_close_to_tell": 3}}, "r²SCAN+rVV10 against rev-vdW-DF2": {"on_each_member's_sign": {"agree": 0, "disagree": 0, "too_close_to_tell": 3}, "on_each_pair's_order": {"agree": 0, "disagree": 0, "too_close_to_tell": 3}, "mean_difference": 0.05, "mean_absolute_difference_as_percent_of_the_mean_size": null, "mean_absolute_difference_in_changes_between_members_as_percent_of_their_mean_size": null}, "optB88-vdW against rev-vdW-DF2": {"on_each_member's_sign": {"agree": 0, "disagree": 0, "too_close_to_tell": 3}, "on_each_pair's_order": {"agree": 0, "disagree": 0, "too_close_to_tell": 3}, "mean_difference": 0.00333, "mean_absolute_difference_as_percent_of_the_mean_size": null, "mean_absolute_difference_in_changes_between_members_as_percent_of_their_mean_size": null}, "BEEF-vdW against rev-vdW-DF2": {"on_each_member's_sign": {"agree": 0, "disagree": 0, "too_close_to_tell": 3}, "on_each_pair's_order": {"agree": 0, "disagree": 0, "too_close_to_tell": 3}, "mean_difference": 0.0667, "mean_absolute_difference_as_percent_of_the_mean_size": null, "mean_absolute_difference_in_changes_between_members_as_percent_of_their_mean_size": null}}}]}